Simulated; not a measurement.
{"series": "added X (0.9 per nm², or 1/9 for each (1×1) cell of the unreconstructed face), on bare CoSi₂(111), ending in a Si–Co–Si trilayer", "what_changes": "the halogen X", "about": "These values are gathered from the members' own records, and the series may have further members that aren't given here. A pair of members is compared in the methods that have both. The methods disagree on it if two put it in opposite orders, each by more than any stated margin, and it's otherwise too close to tell if one is within that margin. Signs are counted likewise. A percentage is null where the mean size is within the margin. Agreement between methods doesn't show that they're right.", "quantities": [{"quantity": "the mean energy of 1/2 X₂(g) → X(surface), in eV", "methods_and_checks": ["r²SCAN+rVV10, on the lowest structures that a search on learned potentials and DFT's relaxations found. A mean or a change counts from the starting surface. RPBE and rev-vdW-DF2 are single points on the r²SCAN+rVV10 structures and lattice, and of those only rev-vdW-DF2 has dispersion. The cell keeps the untreated lattice, so a modified layer can be strained. Energies have no zero-point, thermal or spin–orbit terms, and none is a barrier. These values haven't been checked against measurements."], "members": [{"member": "F", "note": "The added atoms lie on the surface, and break none of its back bonds.", "r²SCAN+rVV10": -4.08, "RPBE": -3.45, "rev-vdW-DF2": -3.76}, {"member": "Cl", "note": "The added atoms lie on the surface, and break none of its back bonds.", "r²SCAN+rVV10": -2.14, "RPBE": -1.48, "rev-vdW-DF2": -1.85}, {"member": "Br", "note": "The added atoms lie on the surface, and break none of its back bonds.", "r²SCAN+rVV10": -1.89, "RPBE": -1.23, "rev-vdW-DF2": -1.63}, {"member": "I", "note": "The added atoms lie on the surface, and break none of its back bonds.", "r²SCAN+rVV10": -1.66, "RPBE": -1.01, "rev-vdW-DF2": -1.45}], "agreement": {"margin": 0.03, "all methods": {"on_each_member's_sign": {"agree": 4, "disagree": 0}, "on_each_pair's_order": {"agree": 6, "disagree": 0}}, "RPBE against r²SCAN+rVV10": {"on_each_member's_sign": {"agree": 4, "disagree": 0}, "on_each_pair's_order": {"agree": 6, "disagree": 0}, "mean_difference": 0.65, "mean_absolute_difference_as_percent_of_the_mean_size": 26.6, "mean_absolute_difference_in_changes_between_members_as_percent_of_their_mean_size": 1.3}, "rev-vdW-DF2 against r²SCAN+rVV10": {"on_each_member's_sign": {"agree": 4, "disagree": 0}, "on_each_pair's_order": {"agree": 6, "disagree": 0}, "mean_difference": 0.27, "mean_absolute_difference_as_percent_of_the_mean_size": 11.1, "mean_absolute_difference_in_changes_between_members_as_percent_of_their_mean_size": 4.8}}}, {"quantity": "the change of the work function, in eV", "methods_and_checks": ["r²SCAN+rVV10, on the lowest structures that a search on learned potentials and DFT's relaxations found. A mean or a change counts from the starting surface. RPBE and rev-vdW-DF2 are single points on the r²SCAN+rVV10 structures and lattice, and of those only rev-vdW-DF2 has dispersion. The cell keeps the untreated lattice, so a modified layer can be strained. Energies have no zero-point, thermal or spin–orbit terms, and none is a barrier. These values haven't been checked against measurements."], "members": [{"member": "F", "r²SCAN+rVV10": 0.13, "RPBE": 0.14, "rev-vdW-DF2": 0.15}, {"member": "Cl", "r²SCAN+rVV10": -0.11, "RPBE": -0.1, "rev-vdW-DF2": -0.09}, {"member": "Br", "r²SCAN+rVV10": -0.16, "RPBE": -0.15, "rev-vdW-DF2": -0.14}, {"member": "I", "r²SCAN+rVV10": -0.24, "RPBE": -0.22, "rev-vdW-DF2": -0.21}], "agreement": {"margin": 0.03, "all methods": {"on_each_member's_sign": {"agree": 4, "disagree": 0}, "on_each_pair's_order": {"agree": 6, "disagree": 0}}, "RPBE against r²SCAN+rVV10": {"on_each_member's_sign": {"agree": 4, "disagree": 0}, "on_each_pair's_order": {"agree": 6, "disagree": 0}, "mean_difference": 0.0125, "mean_absolute_difference_as_percent_of_the_mean_size": 7.8, "mean_absolute_difference_in_changes_between_members_as_percent_of_their_mean_size": 2.6}, "rev-vdW-DF2 against r²SCAN+rVV10": {"on_each_member's_sign": {"agree": 4, "disagree": 0}, "on_each_pair's_order": {"agree": 6, "disagree": 0}, "mean_difference": 0.0225, "mean_absolute_difference_as_percent_of_the_mean_size": 14.1, "mean_absolute_difference_in_changes_between_members_as_percent_of_their_mean_size": 2.6}}}, {"quantity": "the energy to take off Co(g), in eV", "methods_and_checks": ["r²SCAN+rVV10. Each value is one local removal from the lowest structure that a search found, with ligands from within 5 Å. What stays behind was only relaxed, so a value is an upper bound, and can jump by several eV between members with the atom that was within reach and how well its hole heals. All the methods share those structures, so their agreement doesn't make such a jump a trend in etching. None has been checked against a measurement. RPBE and rev-vdW-DF2 are single points on the r²SCAN+rVV10 structures and lattice, and of those only rev-vdW-DF2 has dispersion. The cell keeps the untreated lattice, so a modified layer can be strained. Energies have no zero-point, thermal or spin–orbit terms, and none is a barrier."], "members": [{"member": "Cl", "note": "Bonds cut: 7 Co–Si and 1 Co–Cl.", "r²SCAN+rVV10": 6.0, "RPBE": 5.44, "rev-vdW-DF2": 6.36}, {"member": "Br", "note": "Bonds cut: 7 Co–Si and 1 Co–Br.", "r²SCAN+rVV10": 6.09, "RPBE": 5.46, "rev-vdW-DF2": 6.36}, {"member": "I", "note": "Bonds cut: 7 Co–Si and 1 Co–I.", "r²SCAN+rVV10": 6.07, "RPBE": 5.43, "rev-vdW-DF2": 6.33}], "agreement": {"margin": 0.03, "all methods": {"on_each_member's_sign": {"agree": 3, "disagree": 0}, "on_each_pair's_order": {"agree": 0, "disagree": 0, "too_close_to_tell": 3}}, "RPBE against r²SCAN+rVV10": {"on_each_member's_sign": {"agree": 3, "disagree": 0}, "on_each_pair's_order": {"agree": 0, "disagree": 0, "too_close_to_tell": 3}, "mean_difference": -0.61, "mean_absolute_difference_as_percent_of_the_mean_size": 10.1, "mean_absolute_difference_in_changes_between_members_as_percent_of_their_mean_size": 88.9}, "rev-vdW-DF2 against r²SCAN+rVV10": {"on_each_member's_sign": {"agree": 3, "disagree": 0}, "on_each_pair's_order": {"agree": 0, "disagree": 0, "too_close_to_tell": 3}, "mean_difference": 0.297, "mean_absolute_difference_as_percent_of_the_mean_size": 4.9, "mean_absolute_difference_in_changes_between_members_as_percent_of_their_mean_size": 111.1}}}]}